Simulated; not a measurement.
{"material": "Fm-3m ZrO₂(110) on R-3m CuCrO₂(1-102)", "family": "junctions of semiconductors and insulators", "design": {"substrate": "CuCrO2", "film": "ZrO2 Fm-3m", "fit": 1}, "method": "One abrupt interface between two stoichiometric slabs in vacuum, at 0 K, with the film strained to the substrate. Indices are on the axes of each space group's standard setting. Each crystal was relaxed beforehand in r²SCAN+rVV10 in VASP. The learned potential PET-MAD ranked its faces and endings, and with D3 chose the arrangement, and but for magnetic metals and some other magnets set the film's thinning and inner displacements and each slab's far face, which DFT holds as they are. r²SCAN+rVV10 in our DFT code (PAW, 480 eV, dipole correction) relaxed up to 6 Å on each side of the interface, and the same atoms of each slab alone, for up to three pairs of endings. The values are those of the pair with the highest work of separation less the cost of its two cuts, which is the potential's less what the bare slabs gain in DFT. Band edges are those of the unstrained bulk crystals in HSE06, plus any spin–orbit shift from r²SCAN in VASP, lined up by the atoms' potentials in each slab's middle, and followed to the interface along any field there.", "check_against_measurements": {"summary": "The valence offsets were compared with published measurements on 103 pairs, whatever face was measured, and the conduction offsets on 40, many of them derived from measured gaps. They were 0.91 and 0.93 eV off (root mean square). Half of the valence offsets were within 0.38 eV, but 19 missed by over 1 eV, and the worst by 3.9 eV. Sorted afterwards, those with a face that is said to be made neutral by a partly filled plane, or with a warning of a field, did no better than predicting no change, and those with a gap of over 6 eV were about 1.2 eV off. The work and the dipole are unchecked. About a fifth of the library was added after this comparison: most of its magnets, ordered alloys and semimetals, every crystal of over 24 atoms, and those with Pr, Nd or a noble gas.", "properties": {"valence offset": {"bar": "missed, with a mean error in a change of 0.92 eV, against a bar of 0.35 and 1.76 for predicting no change", "least_change_taken_as_resolved": "0.95 eV"}, "conduction offset": {"bar": "missed, with a mean error in a change of 0.70 eV, against a bar of 0.35 and 1.42 for predicting no change", "least_change_taken_as_resolved": "0.95 eV"}}}, "known_limit": "Our DFT code often warns that a k-mesh, which is shifted off Γ, lacks the crystal's symmetry. For 107 bulk crystals with that warning, the HSE06 gaps were within 0.1 eV of VASP's. Its effect on the slabs is untested.", "warnings": ["HSE06 can miss a magnet's gap by over 1 eV. It makes those of iron(III)'s and chromium(III)'s oxides too wide, and those of manganese(II)'s compounds too narrow.", "Nothing tests how far the two crystals would react in time, or whether this interface could be grown. Other faces, endings or oxygen contents can give very different values."], "caution": "Some of these results are doubtful; see the notes after them.", "substrate": {"formula": "CuCrO2", "space_group": "R-3m", "lattice_lengths_A": [2.933, 2.933, 17.195], "face": "(1-102)", "cells_in_the_ending": 1, "outer_planes_before_relaxing": "O, CuCr at 0.5 Å, O at 1.0 Å, O at 2.4 Å", "on_the_relaxed_bare_face": "each element's outermost atom lies at a depth of 0.0 Å for O, 0.5 Å for Cr and 0.5 Å for Cu", "space_group_note": "The group is that without the spins. The cell was relaxed in a magnetic order of lower symmetry.", "hse06_gap_eV": 3.26, "r2scan_rvv10_gap_without_spin_orbit_coupling_eV": 1.89, "spin_orbit_coupling_included": false, "bare_ionisation_energy_eV": 5.76, "bare_electron_affinity_eV": 2.5}, "film": {"formula": "ZrO2", "space_group": "Fm-3m", "lattice_lengths_A": [5.081, 5.081, 5.081], "face": "(110)", "cells_in_the_ending": 1, "outer_planes_before_relaxing": "ZrO₂, ZrO₂ at 1.8 Å", "on_the_relaxed_bare_face": "each element's outermost atom lies at a depth of 0.0 Å for O and 0.3 Å for Zr", "note": "The lattice lengths are the unstrained crystal's, and the bare levels the strained film's.", "hse06_gap_eV": 5.0, "r2scan_rvv10_gap_without_spin_orbit_coupling_eV": 3.89, "spin_orbit_coupling_included": true, "bare_ionisation_energy_eV": 6.36, "bare_electron_affinity_eV": 1.36}, "fit": "3 cells of ZrO₂(110) on 3 of CuCrO₂(1-102), with [1-1-2] along [1-10-1], in 53.1 Å² and 195 atoms; the film is strained by +1.2% and −4.2% in the plane and +1.1% along its normal", "values": {"valence_offset_eV": -1.93, "conduction_offset_eV": -0.2, "work_of_separation_J_per_m2": 1.46, "shortest_distance_across_A": 1.89, "interface_dipole_eV": -1.34, "alignment": "staggered (type II), with the lower conduction edge in ZrO₂ and the higher valence edge in CuCrO₂"}, "standard_errors": {}, "definitions": {"valence_offset_eV": "The film's valence edge less the substrate's.", "conduction_offset_eV": "The film's conduction edge less the substrate's.", "work_of_separation_J_per_m2": "The energy to part the interface into two relaxed slabs, with the film still strained.", "shortest_distance_across_A": "The shortest distance between an atom of the substrate and one of the film.", "interface_dipole_eV": "How far joining raises the film's levels against the substrate's, from where a common vacuum level puts them."}, "search": ["the learned potential PET-MAD, with D3's dispersion, relaxed 32 placings, and has a work of separation of 1.38 J/m² for this one", "CuCrO₂ ends, before relaxing and in one cell of its face, in O, CuCr at 0.5 Å, O at 1.0 Å, O at 2.4 Å", "ZrO₂ ends, before relaxing and in one cell of its face, in ZrO₂, ZrO₂ at 1.8 Å", "the potential has no spin, and was given Ga in place of Cr"], "other_endings": [], "bonding": "shortest distance across 1.89 Å (O–Cr, the film's atom first); contacts within 1.17 times their covalent radii and 0.7 Å of both atoms' shortest: O–Cr 3.8 per nm² at 1.89–2.00 Å, Zr–O 3.8 per nm² at 2.17–2.30 Å, Zr–Cu 1.9 per nm² at 3.20 Å", "magnetism": ["bulk CuCrO₂ is antiferromagnetic, with 2.8 µB on Cr, which came lowest from 4 collinear starts in VASP's r²SCAN before it was relaxed, though another nearly ties with it; longer and non-collinear orders weren't tried, and the real crystal's may differ", "in our DFT code's spheres, which differ from VASP's, its magnetic atoms nearest the interface have 2.3 µB on Cr, against 2.4 µB on Cr at the bare face; inside the slab they have 2.4 µB on Cr", "CuCrO₂'s cells are counted as magnetic ones, and its slab's moments needn't cancel", "CuCrO₂'s edges leave out spin–orbit coupling", "with spins started as in the bulk, the joined cell has 0.0 µB, and its parts 0.0"], "moments_of_the_structures_atoms_bohr_magnetons": [-0.01, 0.01, -2.32, -0.01, 0.01, 2.39, -0.01, 0.0, -0.0, 0.02, -2.4, -0.0, 0.0, 2.4, -0.02, 0.0, -0.0, 0.02, -2.4, -0.0, 0.0, 2.38, -0.02, -0.0, -0.0, 0.01, -2.38, -0.0, 0.01, 2.31, -0.01, 0.02, -0.01, 0.01, -2.32, -0.01, 0.01, 2.39, -0.01, 0.0, -0.0, 0.02, -2.4, -0.0, 0.0, 2.4, -0.02, 0.0, -0.0, 0.02, -2.4, -0.0, 0.0, 2.39, -0.02, 0.01, -0.0, 0.02, -2.38, -0.01, -0.01, 2.34, -0.01, 0.01, -0.01, 0.01, -2.32, -0.01, 0.01, 2.39, -0.01, 0.0, -0.0, 0.02, -2.4, -0.0, 0.0, 2.4, -0.02, 0.0, -0.0, 0.02, -2.4, -0.0, 0.0, 2.39, -0.02, 0.0, -0.01, 0.02, -2.37, -0.0, 0.01, 2.3, -0.01, 0.0, -0.0, 0.0, 0.0, 0.0, 0.0, 0.0, -0.0, -0.0, 0.0, -0.0, 0.0, -0.0, -0.0, 0.0, -0.0, 0.0, 0.0, 0.0, 0.0, 0.0, 0.0, 0.0, 0.0, 0.0, 0.0, 0.0, 0.0, 0.0, 0.0, 0.0, 0.0, 0.03, 0.0, -0.0, 0.0, 0.0, -0.0, 0.0, 0.0, -0.0, 0.0, 0.0, -0.0, 0.0, 0.0, -0.0, 0.0, 0.0, -0.0, 0.0, 0.0, 0.0, 0.0, 0.0, 0.0, 0.0, 0.0, 0.0, 0.0, 0.0, 0.0, 0.0, -0.0, 0.01, 0.0, -0.0, 0.0, -0.0, 0.0, 0.0, 0.0, 0.0, 0.0, 0.0, 0.0, 0.0, -0.0, -0.0, -0.0, 0.0, 0.0, 0.0, -0.0, 0.0, 0.0, 0.0, -0.0, 0.0, -0.0, 0.0, 0.0, 0.0, 0.0, 0.0, 0.0, 0.0, 0.0, 0.0, 0.01], "structure": {"cell_A": [[0.0, 5.962, 0.0], [-8.908, 0.0, 0.0], [0.0, 0.0, 51.84]], "symbols": "O Cu Cr O O Cr Cu O O Cu Cr O O Cr Cu O O Cu Cr O O Cr Cu O O Cu Cr O O Cr Cu O O Cu Cr O O Cr Cu O O Cu Cr O O Cr Cu O O Cu Cr O O Cr Cu O O Cu Cr O O Cr Cu O O Cu Cr O O Cr Cu O O Cu Cr O O Cr Cu O O Cu Cr O O Cr Cu O O Cu Cr O O Cr Cu O Zr O O Zr O O Zr O O Zr O O Zr O O Zr O O Zr O O Zr O O Zr O O Zr O O Zr O O Zr O O Zr O O Zr O O Zr O O Zr O O Zr O O Zr O O Zr O O Zr O O Zr O O Zr O O Zr O O Zr O O Zr O O Zr O O Zr O O Zr O O Zr O O Zr O O Zr O O Zr O O Zr O O", "substrate_atoms": 96, "positions_from_the_learned_potential_A": [[-5.94, 3.9, 6.66], [-5.94, 5.67, 7.23], [-4.45, 2.9, 7.25], [-5.94, 1.53, 7.63], [-4.45, 3.15, 9.17], [-5.94, 1.93, 9.61], [-4.45, 4.93, 9.66], [-4.45, 0.74, 10.14], [-5.94, 2.41, 11.55], [-5.94, 4.18, 12.07], [-4.45, 1.2, 12.07], [-5.94, 5.95, 12.58], [-4.45, 1.72, 13.99], [-5.94, 0.5, 14.5], [-4.45, 3.48, 14.5], [-4.45, 5.25, 15.01], [-5.94, 1.02, 16.42], [-5.94, 2.79, 16.93], [-4.45, 5.77, 16.93], [-5.94, 4.55, 17.45], [-4.45, 0.32, 18.85], [-5.94, 5.07, 19.36], [-4.45, 2.09, 19.36], [-4.45, 3.86, 19.86], [-5.93, 5.5, 21.26], [-5.95, 1.31, 21.71], [-4.43, 4.31, 21.8], [-5.96, 3.07, 22.19], [-4.52, 4.73, 23.73], [-5.93, 3.35, 24.09], [-4.48, 0.56, 24.06], [-4.46, 2.29, 24.49], [-2.97, 3.9, 6.66], [-2.97, 5.67, 7.23], [-1.48, 2.9, 7.25], [-2.97, 1.53, 7.63], [-1.48, 3.15, 9.17], [-2.97, 1.93, 9.61], [-1.48, 4.93, 9.66], [-1.49, 0.74, 10.14], [-2.97, 2.41, 11.55], [-2.97, 4.18, 12.07], [-1.48, 1.2, 12.07], [-2.97, 5.95, 12.58], [-1.48, 1.72, 13.99], [-2.97, 0.5, 14.5], [-1.48, 3.48, 14.5], [-1.48, 5.25, 15.01], [-2.97, 1.02, 16.42], [-2.97, 2.79, 16.93], [-1.48, 5.77, 16.93], [-2.97, 4.55, 17.45], [-1.48, 0.32, 18.85], [-2.97, 5.07, 19.36], [-1.48, 2.09, 19.36], [-1.48, 3.87, 19.9], [-2.98, 5.57, 21.27], [-2.93, 1.38, 21.8], [-1.49, 4.38, 21.88], [-2.94, 3.15, 22.31], [-1.53, 4.93, 23.76], [-3.04, 3.54, 24.36], [-1.49, 0.76, 24.32], [-1.48, 2.57, 24.91], [-8.91, 3.9, 6.66], [-8.91, 5.67, 7.23], [-7.42, 2.9, 7.25], [-0.0, 1.53, 7.63], [-7.42, 3.15, 9.17], [-0.0, 1.93, 9.61], [-7.42, 4.93, 9.66], [-7.42, 0.74, 10.14], [0.0, 2.41, 11.55], [0.0, 4.18, 12.07], [-7.42, 1.2, 12.07], [0.0, 5.95, 12.58], [-7.42, 1.72, 13.99], [0.0, 0.5, 14.5], [-7.42, 3.48, 14.5], [-7.42, 5.25, 15.01], [0.0, 1.02, 16.42], [0.0, 2.79, 16.93], [-7.42, 5.77, 16.93], [0.0, 4.55, 17.45], [-7.42, 0.32, 18.85], [0.0, 5.07, 19.36], [-7.42, 2.09, 19.36], [-7.44, 3.86, 19.87], [-8.9, 5.56, 21.3], [-0.02, 1.36, 21.89], [-7.44, 4.31, 21.79], [-0.0, 3.14, 22.41], [-7.31, 4.72, 23.7], [-8.89, 3.7, 24.34], [-7.31, 0.56, 24.19], [-7.28, 2.29, 24.96], [-7.15, 1.81, 44.92], [-7.93, 3.79, 45.17], [-6.36, 5.8, 45.18], [-7.15, 4.78, 43.49], [-4.94, 4.79, 43.32], [-6.4, 2.78, 43.32], [-7.15, 1.81, 41.44], [-7.9, 3.82, 41.51], [-6.39, 5.78, 41.51], [-7.15, 4.79, 39.7], [-4.93, 4.81, 39.7], [-6.4, 2.78, 39.7], [-7.15, 1.81, 37.88], [-7.9, 3.81, 37.88], [-6.4, 5.76, 37.88], [-7.15, 4.79, 36.07], [-4.93, 4.81, 36.07], [-6.4, 2.78, 36.07], [-7.15, 1.81, 34.25], [-7.9, 3.81, 34.25], [-6.4, 5.76, 34.25], [-7.15, 4.79, 32.43], [-4.93, 4.81, 32.43], [-6.4, 2.78, 32.43], [-7.22, 1.83, 30.66], [-7.88, 3.83, 30.65], [-6.32, 5.74, 30.59], [-7.1, 4.84, 28.88], [-4.8, 4.71, 28.75], [-6.57, 2.85, 28.64], [-7.08, 1.62, 27.04], [-8.69, 4.53, 25.99], [-6.38, 5.68, 27.03], [-1.22, 3.79, 44.92], [-1.99, 5.78, 45.17], [-0.43, 1.82, 45.18], [-1.21, 0.81, 43.49], [-7.91, 0.82, 43.32], [-0.46, 4.77, 43.32], [-1.21, 3.8, 41.44], [-1.96, 5.81, 41.51], [-0.45, 1.8, 41.51], [-1.21, 0.81, 39.7], [-7.9, 0.83, 39.7], [-0.46, 4.77, 39.7], [-1.21, 3.8, 37.88], [-1.97, 5.8, 37.88], [-0.46, 1.79, 37.88], [-1.21, 0.81, 36.07], [-7.9, 0.83, 36.07], [-0.46, 4.77, 36.07], [-1.21, 3.8, 34.25], [-1.97, 5.8, 34.25], [-0.46, 1.79, 34.25], [-1.21, 0.81, 32.43], [-7.9, 0.83, 32.43], [-0.46, 4.77, 32.43], [-1.22, 3.83, 30.61], [-1.9, 5.8, 30.61], [-0.48, 1.86, 30.58], [-1.14, 0.89, 28.67], [-7.87, 0.78, 28.9], [-0.37, 4.71, 28.72], [-1.34, 3.88, 26.95], [-2.02, 0.02, 27.06], [-0.17, 2.09, 27.25], [-4.18, 5.78, 44.92], [-4.96, 1.8, 45.17], [-3.39, 3.81, 45.18], [-4.18, 2.8, 43.49], [-1.97, 2.81, 43.32], [-3.43, 0.79, 43.32], [-4.18, 5.79, 41.44], [-4.93, 1.83, 41.51], [-3.42, 3.79, 41.51], [-4.18, 2.8, 39.7], [-1.97, 2.82, 39.7], [-3.43, 0.8, 39.7], [-4.18, 5.78, 37.88], [-4.93, 1.83, 37.88], [-3.43, 3.78, 37.88], [-4.18, 2.8, 36.07], [-1.97, 2.82, 36.07], [-3.43, 0.8, 36.07], [-4.18, 5.78, 34.25], [-4.93, 1.83, 34.25], [-3.43, 3.78, 34.25], [-4.18, 2.8, 32.43], [-1.97, 2.82, 32.43], [-3.43, 0.8, 32.43], [-4.11, 5.74, 30.68], [-5.02, 1.87, 30.57], [-3.42, 3.78, 30.68], [-4.26, 2.7, 28.85], [-2.17, 2.89, 28.69], [-3.43, 0.77, 28.94], [-4.12, 5.84, 27.15], [-4.89, 1.8, 27.1], [-3.36, 4.11, 26.22]], "relaxed_positions_A": [[-5.94, 3.9, 6.66], [-5.94, 5.67, 7.23], [-4.45, 2.9, 7.25], [-5.94, 1.53, 7.63], [-4.45, 3.15, 9.17], [-5.94, 1.93, 9.61], [-4.45, 4.93, 9.66], [-4.45, 0.74, 10.14], [-5.94, 2.41, 11.55], [-5.94, 4.18, 12.07], [-4.45, 1.2, 12.07], [-5.94, 5.95, 12.58], [-4.45, 1.72, 13.99], [-5.94, 0.5, 14.5], [-4.45, 3.48, 14.5], [-4.45, 5.25, 15.01], [-5.94, 1.02, 16.42], [-5.94, 2.79, 16.93], [-4.45, 5.77, 16.93], [-5.94, 4.55, 17.45], [-4.45, 0.32, 18.85], [-5.94, 5.07, 19.36], [-4.45, 2.09, 19.36], [-4.45, 3.85, 19.86], [-5.93, 5.55, 21.27], [-5.96, 1.35, 21.75], [-4.44, 4.34, 21.77], [-5.96, 3.12, 22.23], [-4.51, 4.81, 23.68], [-5.91, 3.5, 24.1], [-4.48, 0.64, 24.0], [-4.47, 2.36, 24.46], [-2.97, 3.9, 6.66], [-2.97, 5.67, 7.23], [-1.48, 2.9, 7.25], [-2.97, 1.53, 7.63], [-1.48, 3.15, 9.17], [-2.97, 1.93, 9.61], [-1.48, 4.93, 9.66], [-1.49, 0.74, 10.14], [-2.97, 2.41, 11.55], [-2.97, 4.18, 12.07], [-1.48, 1.2, 12.07], [-2.97, 5.95, 12.58], [-1.48, 1.72, 13.99], [-2.97, 0.5, 14.5], [-1.48, 3.48, 14.5], [-1.48, 5.25, 15.01], [-2.97, 1.02, 16.42], [-2.97, 2.79, 16.93], [-1.48, 5.77, 16.93], [-2.97, 4.55, 17.45], [-1.48, 0.32, 18.85], [-2.97, 5.07, 19.36], [-1.48, 2.09, 19.36], [-1.48, 3.86, 19.9], [-2.97, 5.58, 21.29], [-2.93, 1.39, 21.81], [-1.48, 4.38, 21.85], [-2.93, 3.16, 22.32], [-1.49, 4.93, 23.78], [-3.03, 3.61, 24.27], [-1.46, 0.78, 24.3], [-1.5, 2.58, 24.92], [-8.91, 3.9, 6.66], [-8.91, 5.67, 7.23], [-7.42, 2.9, 7.25], [-0.0, 1.53, 7.63], [-7.42, 3.15, 9.17], [-0.0, 1.93, 9.61], [-7.42, 4.93, 9.66], [-7.42, 0.74, 10.14], [0.0, 2.41, 11.55], [0.0, 4.18, 12.07], [-7.42, 1.2, 12.07], [0.0, 5.95, 12.58], [-7.42, 1.72, 13.99], [0.0, 0.5, 14.5], [-7.42, 3.48, 14.5], [-7.42, 5.25, 15.01], [0.0, 1.02, 16.42], [0.0, 2.79, 16.93], [-7.42, 5.77, 16.93], [0.0, 4.55, 17.45], [-7.42, 0.32, 18.85], [0.0, 5.07, 19.36], [-7.42, 2.09, 19.36], [-7.43, 3.86, 19.86], [-8.9, 5.59, 21.29], [-0.01, 1.38, 21.84], [-7.44, 4.35, 21.78], [-0.0, 3.15, 22.34], [-7.37, 4.82, 23.67], [-8.88, 3.71, 24.3], [-7.38, 0.66, 24.11], [-7.32, 2.34, 24.92], [-7.16, 1.79, 44.87], [-7.94, 3.78, 45.12], [-6.37, 5.78, 45.13], [-7.16, 4.77, 43.44], [-4.95, 4.78, 43.27], [-6.41, 2.76, 43.27], [-7.16, 1.79, 41.39], [-7.91, 3.8, 41.46], [-6.4, 5.76, 41.46], [-7.16, 4.77, 39.65], [-4.95, 4.79, 39.65], [-6.41, 2.77, 39.65], [-7.16, 1.79, 37.83], [-7.91, 3.8, 37.83], [-6.41, 5.75, 37.83], [-7.16, 4.77, 36.02], [-4.95, 4.79, 36.02], [-6.41, 2.77, 36.02], [-7.16, 1.79, 34.2], [-7.91, 3.8, 34.2], [-6.41, 5.75, 34.2], [-7.16, 4.77, 32.38], [-4.95, 4.79, 32.38], [-6.41, 2.77, 32.38], [-7.23, 1.82, 30.58], [-7.89, 3.82, 30.6], [-6.33, 5.72, 30.54], [-7.12, 4.82, 28.81], [-4.81, 4.7, 28.71], [-6.59, 2.83, 28.58], [-7.09, 1.61, 26.94], [-8.68, 4.5, 25.99], [-6.39, 5.66, 26.97], [-1.23, 3.78, 44.87], [-2.0, 5.76, 45.12], [-0.44, 1.81, 45.13], [-1.22, 0.79, 43.44], [-7.92, 0.8, 43.27], [-0.47, 4.75, 43.27], [-1.23, 3.78, 41.39], [-1.97, 5.79, 41.46], [-0.46, 1.79, 41.46], [-1.22, 0.8, 39.65], [-7.91, 0.82, 39.65], [-0.47, 4.75, 39.65], [-1.22, 3.78, 37.83], [-1.98, 5.78, 37.83], [-0.47, 1.77, 37.83], [-1.22, 0.8, 36.02], [-7.91, 0.82, 36.02], [-0.47, 4.75, 36.02], [-1.22, 3.78, 34.2], [-1.98, 5.78, 34.2], [-0.47, 1.77, 34.2], [-1.22, 0.8, 32.38], [-7.91, 0.82, 32.38], [-0.47, 4.75, 32.38], [-1.23, 3.81, 30.52], [-1.92, 5.79, 30.57], [-0.49, 1.84, 30.53], [-1.15, 0.85, 28.61], [-7.88, 0.76, 28.84], [-0.38, 4.68, 28.68], [-1.36, 3.83, 26.84], [-2.03, -0.01, 27.01], [-0.19, 2.05, 27.21], [-4.2, 5.77, 44.87], [-4.97, 1.79, 45.12], [-3.41, 3.79, 45.13], [-4.19, 2.78, 43.44], [-1.98, 2.79, 43.27], [-3.44, 0.78, 43.27], [-4.19, 5.77, 41.39], [-4.94, 1.82, 41.46], [-3.43, 3.77, 41.46], [-4.19, 2.79, 39.65], [-1.98, 2.8, 39.65], [-3.44, 0.78, 39.65], [-4.19, 5.77, 37.83], [-4.95, 1.81, 37.83], [-3.44, 3.76, 37.83], [-4.19, 2.79, 36.02], [-1.98, 2.8, 36.02], [-3.44, 0.78, 36.02], [-4.19, 5.77, 34.2], [-4.95, 1.81, 34.2], [-3.44, 3.76, 34.2], [-4.19, 2.79, 32.38], [-1.98, 2.8, 32.38], [-3.44, 0.78, 32.38], [-4.12, 5.73, 30.6], [-5.03, 1.87, 30.52], [-3.42, 3.76, 30.63], [-4.28, 2.69, 28.78], [-2.19, 2.89, 28.62], [-3.43, 0.76, 28.88], [-4.13, 5.81, 27.09], [-4.91, 1.78, 27.04], [-3.42, 4.11, 26.17]], "largest_force_eV_per_A": 0.048}, "notes_on_the_results": {"warnings": ["In the slab of ZrO₂, the elements' potentials have shifted from the bulk's by amounts that differ by 0.26 eV, and their mean places its edges.", "The joined cell has rearranged, moving an atom of O in ZrO₂ by 1.4 Å, and another search could end elsewhere.", "The crystals have begun to react or mix, and the values include that. These atoms have lost at least half of their shortest bonds to their own crystal, and are bonded to the other: 1 O of ZrO₂ (from Zr to Cr)."]}, "run_times": ["structure search with the learned potential PET-MAD and D3 (195 atoms): 441 s on 16 vCPUs (AMD EPYC).", "r²SCAN+rVV10 potentials and edges of a bulk crystal in our DFT code, 2 runs (3 to 8 atoms): 3 to 12 s each on 16 vCPUs (AMD EPYC).", "HSE06 band edges of a bulk crystal in our DFT code, 2 runs (3 to 8 atoms): 7 to 13 s each on 16 vCPUs (AMD EPYC, Intel Xeon).", "r²SCAN+rVV10 relaxation of a slab in our DFT code, 3 runs (96 to 195 atoms): 65 to 2,291 s each on 16 vCPUs (AMD EPYC).", "r²SCAN+rVV10 single point of a slab in our DFT code (195 atoms): 427 s on 60 vCPUs (Intel Xeon).", "r²SCAN+rVV10 single point of a slab in our DFT code, 2 runs (96 to 99 atoms): 79 to 176 s each on 16 vCPUs (AMD EPYC)."]}